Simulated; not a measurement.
{"formula": "Rb2CeP2S7", "space_group": "C2", "property": "orbital make-up of the electronic states", "method": {"name": "r²SCAN+rVV10, with Löwdin's projections of the states", "program": "our DFT code", "known_error": "In our tests on 61 crystals, our DFT code and VASP agreed within 0.05 eV on a centre and 1 point on a share nine times in ten, but another choice of orbitals often changes a share by 10 to 60% of itself, and typically moves a centre by 0.1 eV, or by 0.3 for an early metal's d and 0.7 for a metal's p."}, "notes": ["Our DFT code projects the states on free atoms' orbitals, made orthogonal by Löwdin's method, and our own script averages over energy, so counts and shares are approximate.", "A shell's centre is the mean energy of the middle 80% of its filled states, over all its element's atoms, and its marks are the means around their 10% and 90% points. Its count includes its share of the bonds, so a formally empty shell has one too.", "Energies are from the valence-band top, and states are counted down to −12 eV, or −17 for Rb 4p, Ce 5d, P 3p and S 3p. A shell may have gaps between its marks, so its centre is a mean and needn't be a level. Weight in a distant band can pull a mark far out, and the centre too.", "The shares of the highest filled and the lowest empty state are means over any states that are degenerate with them. Those within 0.3 eV can differ, since a flatter band nearby can outweigh that state.", "The rest of the states lies in shells that aren't named, such as most elements' outer s, or in no orbital, as between the atoms. Most metals' empty p shells aren't projected on, so their neighbours' counts and shares take in part of that weight.", "The d shell of Ce is wide enough to take in part of the neighbours' states, so its weight in the filled states can be too high.", "These states are calculated without spin–orbit coupling, which would split Ce 4f and Rb 4p.", "The remaining notes are on the crystal's structure and ground state.", "r²SCAN leaves the 4f electron of trivalent Ce at the Fermi level, which can make an insulator a metal. A partly filled 4f shell has several states in r²SCAN, and a calculation can end in one that is up to 0.1 eV per atom above the lowest.", "r²SCAN+rVV10 can choose the wrong magnetic order, or give one to a crystal that really has none."], "caution": "The crystal's structure or ground state is in some doubt; see the notes after the results.", "structure": {"cell": {"a": 22.787, "b": 6.771, "c": 8.805, "beta": 100.77}, "sites": [["Rb", "4c", 0.0307, 0, 0.2671], ["Rb", "4c", 0.1969, 1.0095, 0.8638], ["Ce", "4c", 0.1562, 0.5162, 0.4523], ["P", "4c", 0.0292, 0.5001, 0.6159], ["P", "4c", 0.2025, 0.9772, 0.2751], ["S", "4c", 0.0258, 0.5003, 0.2311], ["S", "4c", 0.0796, 0.7481, 0.6143], ["S", "4c", 0.0809, 0.2565, 0.6099], ["S", "4c", 0.155, 0.2255, 0.2029], ["S", "4c", 0.1582, 0.7391, 0.1676], ["S", "4c", 0.2144, 0.4993, 0.7766], ["S", "4c", 0.2123, 0.9282, 0.5095]], "relaxed_in": "r²SCAN+rVV10", "starting_structure": "a guess, made by putting other elements into another crystal's structure, and relaxing or resizing it with learned potentials"}, "values": {"filled_shells": {"Rb 4p": {"electrons_per_atom": 6.0, "centre_eV": -11.22, "lower_mark_eV": -11.3, "upper_mark_eV": -11.1}, "Ce 5d": {"electrons_per_atom": 1.7, "centre_eV": null, "lower_mark_eV": null, "upper_mark_eV": -2.0}, "Ce 4f": {"electrons_per_atom": 1.2, "centre_eV": -0.24, "lower_mark_eV": -2.3, "upper_mark_eV": 0.0}, "P 3p": {"electrons_per_atom": 2.8, "centre_eV": null, "lower_mark_eV": null, "upper_mark_eV": -4.6}, "S 3p": {"electrons_per_atom": 4.7, "centre_eV": -3.19, "lower_mark_eV": -6.5, "upper_mark_eV": -1.6}}, "shares_within_0.3_eV_of_the_valence_band_top_percent": {"Ce 4f": 97, "S 3p": 2, "Ce 5d": 1, "the rest": 1}, "shares_within_0.3_eV_of_the_conduction_band_bottom_percent": {"Ce 4f": 95, "S 3p": 2, "Ce 5d": 1, "the rest": 1}, "shares_of_the_highest_filled_state_percent": {"Ce 4f": 96, "S 3p": 2, "Ce 5d": 1}, "shares_of_the_lowest_empty_state_percent": {"Ce 4f": 86, "S 3p": 5, "Ce 5d": 3, "P 3p": 1, "the rest": 6}, "other_spins_edge_below_the_valence_band_top_eV": 1.07, "other_spins_edge_above_the_conduction_band_bottom_eV": 0.49, "top_and_bottom_have_opposite_spins": false}, "ground_state": {"method": "r²SCAN+rVV10", "program": "our DFT code", "energy_above_hull_meV_per_atom": 9, "magnetic_order": "ferromagnetic", "kind_of_order_is_decided_in_this_method": false}, "notes_on_the_results": {"notes": ["Part of Ce 5d lies far down, among the s bands, which pull its lower mark down to −12.6 eV, and can pull its centre too, which comes out at −4.33 eV, so neither is given as a value.", "Part of P 3p lies far down, among the s bands, which pull its lower mark down to −13.8 eV, and can pull its centre too, which comes out at −8.37 eV, so neither is given as a value.", "The highest energy at which Rb 4p holds most of the states is −11.01 eV, and the next band begins 0.80 eV above that.", "The remaining notes are on the crystal's structure and ground state.", "The crystal's relaxation moved far from the starting structure.", "The magnetic order is undecided, since the lowest states are too close to rank with confidence.", "The gap depends on the order: in r²SCAN+rVV10 and on the same k-points, another state, with opposed spins and no net moment, has a gap that is 0.07 eV wider.", "Beside the open 4f shell of trivalent Ce, the gap in r²SCAN+rVV10 usually opens at the 4f levels, and one of this size was typically a third of HSE06's in our tests."]}, "run_times": {"this_property": ["Our DFT code, r²SCAN+rVV10 single point with density of states (24 atoms, 100 k-points, 567-point k-mesh for the density of states, spin-polarised): 36 min on 16 vCPUs (Intel Xeon)."]}}